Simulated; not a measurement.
{"series": "Thermal ALD from NiCp(NO) and Al(CH3CH(CH2)CH3)3", "what_changes": "the film or its face", "about": "These values are gathered from the members' own records, and the series may have further members that aren't given here. A pair of members is compared in the methods that have both. The methods disagree on it if two put it in opposite orders, each by more than any stated margin, and it's otherwise too close to tell if one is within that margin. Signs are counted likewise. A percentage is null where the mean size is within the margin. Agreement between methods doesn't show that they're right.", "quantities": [{"quantity": "the lowest temperature at which the precursor by itself goes on depositing its metal, or a carbide, nitride, oxide or phosphide of it, in K", "methods_and_checks": ["Our own mean-field simulations of thermal ALD on one face of the film, every 25 °C from 50 to 650 °C, with rate constants from plane-wave DFT: rev-vdW-DF2's structures and vibrations, and each functional's single points. Doses are 10 Pa of the precursor for 2 s and 100 Pa of each co-reactant for 10 s. optB88-vdW is close kin to rev-vdW-DF2, and RPBE has no dispersion, which can give a molecule a false barrier to landing. The model has only the film's own surface and buries free carbon only where a quantity says so, so it can miss the decomposition that ends a real window. It assumes that by-products never return, so that an uphill cycle can run, that a dose of Si or B limits itself, and that just one layer of a compound film can react in a cycle, and mixes freely. It also assumes that H and a co-reactant's own species don't crowd the precursor's, though in DFT's layers they do. Many windows rest on that, so a note gives rev-vdW-DF2's value with shared crowding where it differs. Each cycle has its own list of steps, whose choice can change a carbon-bearing precursor's growth hundreds of times, and decide whether there is any. A full layer can jam, since a step's products need their whole size in it, which can give a false lack of growth. Growth can be very sensitive to those sizes: making one residue 7% smaller cut one cycle's a hundredfold, and giving fragments that differ only in H their own sizes, in place of one, moved some onsets by over 200 K, in several functionals alike. Growth counts as the film's where it's near its composition, the precursor doesn't go on depositing with its residues, and no one foreign solid stays favoured, with over one atom a nm² of its foreign elements on the face, through all the doses (in unlimited growth, the precursor's) of the last cycle, or of most of the last ones where they swing. One usually is after some dose, so a real film may be impure. Growth doesn't count as self-limited where a longer dose of the precursor, or of a co-reactant with Al or Zn, was found to raise the deposit steeply, to several layers. All four functionals put every checked deposition from a halide, a carbonyl or RuO4 too far uphill, by about half of its enthalpy's mean size, so a lack of growth, or etching, may be false even where they agree. This model missed our pass mark against published processes (70% of each outcome right, and temperatures within 50 K, better than guessing their median and 75% in order). So did an earlier version, whose cases guided its changes. It ran at its own doses, on flat faces, and is fitted to no case, but wasn't built blind to any. Growth counted, self-limited or not, at any temperature that the paper tried, unless one foreign solid stayed favoured. The figures are rev-vdW-DF2's. Its new cases are too few for a pass. Of 6 processes that grew the metal, it grew it in 3, but all of those are just old cases with one more dose. In 6 that grew an oxide or a nitride, it grew no metal, but nothing else either. For 7 precursors, its temperatures of decomposition were a mean 219 K from the published ones (42% of the absolute temperature; +162 K with its sign), or 120 K (23%; +40 K) if their carbon can become graphite, against 85 K for guessing their median. Many of the published ones are only upper bounds, and one is disputed. On the old cases, which are no test of the changes, it grew the metal in 19 of the 24 that did (RPBE in 4, and rev-vdW-DF2 in 2 if every adsorbate crowds every other), and wrongly in 3 of the 11 that didn't. It was off by 78 K (16%; +58 K) in 18 lowest reported temperatures of growth, against 47 K for guessing, and by 267 K (50%; +255 K) in 8 of decomposition, or 126 K (24%; +37 K) with graphite, against 86 K. Temperatures outside 50 to 650 °C count as those ends, and without graphite 9 of the 15 precursors didn't decompose below 650 °C. Most of the processes that grew the metal burn the ligands of Ru, Rh or Ir, and none confirms the model's growth from a chloride, or of a silicide or an aluminide. The model also missed our pass mark on published processes for Co, Cu, Ni, Pt, W and four nitrides, with no silicide or aluminide among them. They were listed beforehand, but the model was then changed after runs on closely related cycles, and a few weren't calculated. In rev-vdW-DF2 it grew the metal in 13 of 15 that did (7 if every adsorbate crowds every other, and 4 in RPBE), though two of those were only a Cu precursor's own decomposition. The count stayed at 13 until more of nitrogen's steps were added, which made it 14, but that came after these results had been seen, so the gain is no test. It grew the metal in just 2 of 12 more that had been set aside as poorer tests. It grew a conducting nitride in 2 of 10 that did, and only from 450 °C. Of 28 that gave an oxide, another nitride or nothing, it wrongly grew the conductor in 11 (4 with that crowding), and nothing in 14. With O₂ or O₃ as the only co-reactant, all 12 processes of Co, Cu, Ni and W really gave oxides, but it gave the metal in 7. It was off by a mean 122 K (23% of the absolute temperature; +89 K with its sign) in 11 lowest reported temperatures of growth, most of all on the nitrides, against 79 K for guessing their median. In 11 temperatures of decomposition, many only bounds and none on Cu or Ni, it was off by 264 K (51%; +264 K), or 135 K (26%; +84 K) with graphite, against 66 K. Those figures count as 650 °C the 2 that didn't grow below that, and the 7 that didn't decompose (1 with graphite)."], "members": [{"member": "NiAl(100)", "note": "No temperature can be given in r²SCAN+rVV10 and optB88-vdW. In optB88-vdW it may lie at a temperature above 673 K whose equations couldn't be integrated. With shared crowding, none. Any metal from the precursor by itself grows at this compound face's rates, though it would soon cover the face, so such growth may be false. As the precursor lands, a ligand already lets go of much of its hold on the metal, so its binding includes that, and its first barriers aren't those of the whole molecule. Whether a search finds such a form is partly chance, and can make similar precursors' binding differ by over 2 eV. The precursor's carbon has no sink in the model's main runs, so any that stays shuts the face, and limits the growth by assumption. A lack of deposition by the precursor alone, or a window's upper end, is therefore no sign that it's stable. In the other limit, if its carbon can also become graphite with no barrier, which may be too easy, the precursor alone still stops up to 650 °C in rev-vdW-DF2. Other residues, or fragments that don't reach bare C, can still shut the face, so that is no sign of stability either. Near or below the simulated amounts of O*, DFT's layers rebuild the face or react, so their saturation is unsure, and a real face may go on reacting.", "rev-vdW-DF2": 898.0, "RPBE": 923.0}, {"member": "NiAl(110)", "note": "No temperature can be given in rev-vdW-DF2, r²SCAN+rVV10, optB88-vdW and RPBE. The precursor's carbon has no sink in the model's main runs, so any that stays shuts the face, and limits the growth by assumption. A lack of deposition by the precursor alone, or a window's upper end, is therefore no sign that it's stable. In the other limit, if its carbon can also become graphite with no barrier, which may be too easy, the precursor alone still stops up to 650 °C in rev-vdW-DF2. Other residues, or fragments that don't reach bare C, can still shut the face, so that is no sign of stability either."}, {"member": "Ni₂Al₃(10-11)", "note": "No temperature can be given in rev-vdW-DF2, r²SCAN+rVV10 and optB88-vdW. Any metal from the precursor by itself grows at this compound face's rates, though it would soon cover the face, so such growth may be false. The precursor's carbon has no sink in the model's main runs, so any that stays shuts the face, and limits the growth by assumption. A lack of deposition by the precursor alone, or a window's upper end, is therefore no sign that it's stable. In the other limit, if its carbon can also become graphite with no barrier, which may be too easy, the precursor alone still stops up to 650 °C in rev-vdW-DF2. Other residues, or fragments that don't reach bare C, can still shut the face, so that is no sign of stability either.", "RPBE": 923.0}]}, {"quantity": "the lowest temperature at which one dose of the precursor by itself leaves a C atom a nm² in broken ligands, in K", "methods_and_checks": ["Our own mean-field simulations of thermal ALD on one face of the film, every 25 °C from 50 to 650 °C, with rate constants from plane-wave DFT: rev-vdW-DF2's structures and vibrations, and each functional's single points. Doses are 10 Pa of the precursor for 2 s and 100 Pa of each co-reactant for 10 s. optB88-vdW is close kin to rev-vdW-DF2, and RPBE has no dispersion, which can give a molecule a false barrier to landing. The model has only the film's own surface and buries free carbon only where a quantity says so, so it can miss the decomposition that ends a real window. It assumes that by-products never return, so that an uphill cycle can run, that a dose of Si or B limits itself, and that just one layer of a compound film can react in a cycle, and mixes freely. It also assumes that H and a co-reactant's own species don't crowd the precursor's, though in DFT's layers they do. Many windows rest on that, so a note gives rev-vdW-DF2's value with shared crowding where it differs. Each cycle has its own list of steps, whose choice can change a carbon-bearing precursor's growth hundreds of times, and decide whether there is any. A full layer can jam, since a step's products need their whole size in it, which can give a false lack of growth. Growth can be very sensitive to those sizes: making one residue 7% smaller cut one cycle's a hundredfold, and giving fragments that differ only in H their own sizes, in place of one, moved some onsets by over 200 K, in several functionals alike. Growth counts as the film's where it's near its composition, the precursor doesn't go on depositing with its residues, and no one foreign solid stays favoured, with over one atom a nm² of its foreign elements on the face, through all the doses (in unlimited growth, the precursor's) of the last cycle, or of most of the last ones where they swing. One usually is after some dose, so a real film may be impure. Growth doesn't count as self-limited where a longer dose of the precursor, or of a co-reactant with Al or Zn, was found to raise the deposit steeply, to several layers. All four functionals put every checked deposition from a halide, a carbonyl or RuO4 too far uphill, by about half of its enthalpy's mean size, so a lack of growth, or etching, may be false even where they agree. This model missed our pass mark against published processes (70% of each outcome right, and temperatures within 50 K, better than guessing their median and 75% in order). So did an earlier version, whose cases guided its changes. It ran at its own doses, on flat faces, and is fitted to no case, but wasn't built blind to any. Growth counted, self-limited or not, at any temperature that the paper tried, unless one foreign solid stayed favoured. The figures are rev-vdW-DF2's. Its new cases are too few for a pass. Of 6 processes that grew the metal, it grew it in 3, but all of those are just old cases with one more dose. In 6 that grew an oxide or a nitride, it grew no metal, but nothing else either. For 7 precursors, its temperatures of decomposition were a mean 219 K from the published ones (42% of the absolute temperature; +162 K with its sign), or 120 K (23%; +40 K) if their carbon can become graphite, against 85 K for guessing their median. Many of the published ones are only upper bounds, and one is disputed. On the old cases, which are no test of the changes, it grew the metal in 19 of the 24 that did (RPBE in 4, and rev-vdW-DF2 in 2 if every adsorbate crowds every other), and wrongly in 3 of the 11 that didn't. It was off by 78 K (16%; +58 K) in 18 lowest reported temperatures of growth, against 47 K for guessing, and by 267 K (50%; +255 K) in 8 of decomposition, or 126 K (24%; +37 K) with graphite, against 86 K. Temperatures outside 50 to 650 °C count as those ends, and without graphite 9 of the 15 precursors didn't decompose below 650 °C. Most of the processes that grew the metal burn the ligands of Ru, Rh or Ir, and none confirms the model's growth from a chloride, or of a silicide or an aluminide. The model also missed our pass mark on published processes for Co, Cu, Ni, Pt, W and four nitrides, with no silicide or aluminide among them. They were listed beforehand, but the model was then changed after runs on closely related cycles, and a few weren't calculated. In rev-vdW-DF2 it grew the metal in 13 of 15 that did (7 if every adsorbate crowds every other, and 4 in RPBE), though two of those were only a Cu precursor's own decomposition. The count stayed at 13 until more of nitrogen's steps were added, which made it 14, but that came after these results had been seen, so the gain is no test. It grew the metal in just 2 of 12 more that had been set aside as poorer tests. It grew a conducting nitride in 2 of 10 that did, and only from 450 °C. Of 28 that gave an oxide, another nitride or nothing, it wrongly grew the conductor in 11 (4 with that crowding), and nothing in 14. With O₂ or O₃ as the only co-reactant, all 12 processes of Co, Cu, Ni and W really gave oxides, but it gave the metal in 7. It was off by a mean 122 K (23% of the absolute temperature; +89 K with its sign) in 11 lowest reported temperatures of growth, most of all on the nitrides, against 79 K for guessing their median. In 11 temperatures of decomposition, many only bounds and none on Cu or Ni, it was off by 264 K (51%; +264 K), or 135 K (26%; +84 K) with graphite, against 66 K. Those figures count as 650 °C the 2 that didn't grow below that, and the 7 that didn't decompose (1 with graphite)."], "members": [{"member": "NiAl(100)", "note": "In optB88-vdW it may lie at a temperature above 673 K whose equations couldn't be integrated. With shared crowding, 448 K. Any metal from the precursor by itself grows at this compound face's rates, though it would soon cover the face, so such growth may be false. As the precursor lands, a ligand already lets go of much of its hold on the metal, so its binding includes that, and its first barriers aren't those of the whole molecule. Whether a search finds such a form is partly chance, and can make similar precursors' binding differ by over 2 eV. The precursor's carbon has no sink in the model's main runs, so any that stays shuts the face, and limits the growth by assumption. A lack of deposition by the precursor alone, or a window's upper end, is therefore no sign that it's stable. In the other limit, if its carbon can also become graphite with no barrier, which may be too easy, the precursor alone still stops up to 650 °C in rev-vdW-DF2. Other residues, or fragments that don't reach bare C, can still shut the face, so that is no sign of stability either. Near or below the simulated amounts of O*, DFT's layers rebuild the face or react, so their saturation is unsure, and a real face may go on reacting.", "rev-vdW-DF2": 698.0, "r²SCAN+rVV10": 498.0, "optB88-vdW": 873.0, "RPBE": 798.0}, {"member": "NiAl(110)", "note": "The precursor's carbon has no sink in the model's main runs, so any that stays shuts the face, and limits the growth by assumption. A lack of deposition by the precursor alone, or a window's upper end, is therefore no sign that it's stable. In the other limit, if its carbon can also become graphite with no barrier, which may be too easy, the precursor alone still stops up to 650 °C in rev-vdW-DF2. Other residues, or fragments that don't reach bare C, can still shut the face, so that is no sign of stability either.", "rev-vdW-DF2": 598.0, "r²SCAN+rVV10": 623.0, "optB88-vdW": 598.0, "RPBE": 698.0}, {"member": "Ni₂Al₃(10-11)", "note": "Any metal from the precursor by itself grows at this compound face's rates, though it would soon cover the face, so such growth may be false. The precursor's carbon has no sink in the model's main runs, so any that stays shuts the face, and limits the growth by assumption. A lack of deposition by the precursor alone, or a window's upper end, is therefore no sign that it's stable. In the other limit, if its carbon can also become graphite with no barrier, which may be too easy, the precursor alone still stops up to 650 °C in rev-vdW-DF2. Other residues, or fragments that don't reach bare C, can still shut the face, so that is no sign of stability either.", "rev-vdW-DF2": 498.0, "r²SCAN+rVV10": 548.0, "optB88-vdW": 523.0, "RPBE": 548.0}], "agreement": {"margin": 25.0, "all methods but RPBE": {"on_each_member's_sign": {"agree": 3, "disagree": 0}, "on_each_pair's_order": {"agree": 1, "disagree": 2}}, "all methods": {"on_each_member's_sign": {"agree": 3, "disagree": 0}, "on_each_pair's_order": {"agree": 1, "disagree": 2}}, "r²SCAN+rVV10 against rev-vdW-DF2": {"on_each_member's_sign": {"agree": 3, "disagree": 0}, "on_each_pair's_order": {"agree": 1, "disagree": 2}, "mean_difference": -41.7, "mean_absolute_difference_as_percent_of_the_mean_size": 15.3, "mean_absolute_difference_in_changes_between_members_as_percent_of_their_mean_size": 125.0}, "optB88-vdW against rev-vdW-DF2": {"on_each_member's_sign": {"agree": 3, "disagree": 0}, "on_each_pair's_order": {"agree": 3, "disagree": 0}, "mean_difference": 66.7, "mean_absolute_difference_as_percent_of_the_mean_size": 11.1, "mean_absolute_difference_in_changes_between_members_as_percent_of_their_mean_size": 87.5}, "RPBE against rev-vdW-DF2": {"on_each_member's_sign": {"agree": 3, "disagree": 0}, "on_each_pair's_order": {"agree": 3, "disagree": 0}, "mean_difference": 83.3, "mean_absolute_difference_as_percent_of_the_mean_size": 13.9, "mean_absolute_difference_in_changes_between_members_as_percent_of_their_mean_size": 25.0}}}, {"quantity": "the width of the film's window of self-limited growth up to 400 °C, in K (25 for each temperature in it)", "methods_and_checks": ["Our own mean-field simulations of thermal ALD on one face of the film, every 25 °C from 50 to 650 °C, with rate constants from plane-wave DFT: rev-vdW-DF2's structures and vibrations, and each functional's single points. Doses are 10 Pa of the precursor for 2 s and 100 Pa of each co-reactant for 10 s. optB88-vdW is close kin to rev-vdW-DF2, and RPBE has no dispersion, which can give a molecule a false barrier to landing. The model has only the film's own surface and buries free carbon only where a quantity says so, so it can miss the decomposition that ends a real window. It assumes that by-products never return, so that an uphill cycle can run, that a dose of Si or B limits itself, and that just one layer of a compound film can react in a cycle, and mixes freely. It also assumes that H and a co-reactant's own species don't crowd the precursor's, though in DFT's layers they do. Many windows rest on that, so a note gives rev-vdW-DF2's value with shared crowding where it differs. Each cycle has its own list of steps, whose choice can change a carbon-bearing precursor's growth hundreds of times, and decide whether there is any. A full layer can jam, since a step's products need their whole size in it, which can give a false lack of growth. Growth can be very sensitive to those sizes: making one residue 7% smaller cut one cycle's a hundredfold, and giving fragments that differ only in H their own sizes, in place of one, moved some onsets by over 200 K, in several functionals alike. Growth counts as the film's where it's near its composition, the precursor doesn't go on depositing with its residues, and no one foreign solid stays favoured, with over one atom a nm² of its foreign elements on the face, through all the doses (in unlimited growth, the precursor's) of the last cycle, or of most of the last ones where they swing. One usually is after some dose, so a real film may be impure. Growth doesn't count as self-limited where a longer dose of the precursor, or of a co-reactant with Al or Zn, was found to raise the deposit steeply, to several layers. All four functionals put every checked deposition from a halide, a carbonyl or RuO4 too far uphill, by about half of its enthalpy's mean size, so a lack of growth, or etching, may be false even where they agree. This model missed our pass mark against published processes (70% of each outcome right, and temperatures within 50 K, better than guessing their median and 75% in order). So did an earlier version, whose cases guided its changes. It ran at its own doses, on flat faces, and is fitted to no case, but wasn't built blind to any. Growth counted, self-limited or not, at any temperature that the paper tried, unless one foreign solid stayed favoured. The figures are rev-vdW-DF2's. Its new cases are too few for a pass. Of 6 processes that grew the metal, it grew it in 3, but all of those are just old cases with one more dose. In 6 that grew an oxide or a nitride, it grew no metal, but nothing else either. For 7 precursors, its temperatures of decomposition were a mean 219 K from the published ones (42% of the absolute temperature; +162 K with its sign), or 120 K (23%; +40 K) if their carbon can become graphite, against 85 K for guessing their median. Many of the published ones are only upper bounds, and one is disputed. On the old cases, which are no test of the changes, it grew the metal in 19 of the 24 that did (RPBE in 4, and rev-vdW-DF2 in 2 if every adsorbate crowds every other), and wrongly in 3 of the 11 that didn't. It was off by 78 K (16%; +58 K) in 18 lowest reported temperatures of growth, against 47 K for guessing, and by 267 K (50%; +255 K) in 8 of decomposition, or 126 K (24%; +37 K) with graphite, against 86 K. Temperatures outside 50 to 650 °C count as those ends, and without graphite 9 of the 15 precursors didn't decompose below 650 °C. Most of the processes that grew the metal burn the ligands of Ru, Rh or Ir, and none confirms the model's growth from a chloride, or of a silicide or an aluminide. The model also missed our pass mark on published processes for Co, Cu, Ni, Pt, W and four nitrides, with no silicide or aluminide among them. They were listed beforehand, but the model was then changed after runs on closely related cycles, and a few weren't calculated. In rev-vdW-DF2 it grew the metal in 13 of 15 that did (7 if every adsorbate crowds every other, and 4 in RPBE), though two of those were only a Cu precursor's own decomposition. The count stayed at 13 until more of nitrogen's steps were added, which made it 14, but that came after these results had been seen, so the gain is no test. It grew the metal in just 2 of 12 more that had been set aside as poorer tests. It grew a conducting nitride in 2 of 10 that did, and only from 450 °C. Of 28 that gave an oxide, another nitride or nothing, it wrongly grew the conductor in 11 (4 with that crowding), and nothing in 14. With O₂ or O₃ as the only co-reactant, all 12 processes of Co, Cu, Ni and W really gave oxides, but it gave the metal in 7. It was off by a mean 122 K (23% of the absolute temperature; +89 K with its sign) in 11 lowest reported temperatures of growth, most of all on the nitrides, against 79 K for guessing their median. In 11 temperatures of decomposition, many only bounds and none on Cu or Ni, it was off by 264 K (51%; +264 K), or 135 K (26%; +84 K) with graphite, against 66 K. Those figures count as 650 °C the 2 that didn't grow below that, and the 7 that didn't decompose (1 with graphite)."], "members": [{"member": "NiAl(100)", "note": "Any metal from the precursor by itself grows at this compound face's rates, though it would soon cover the face, so such growth may be false. As the precursor lands, a ligand already lets go of much of its hold on the metal, so its binding includes that, and its first barriers aren't those of the whole molecule. Whether a search finds such a form is partly chance, and can make similar precursors' binding differ by over 2 eV. The precursor's carbon has no sink in the model's main runs, so any that stays shuts the face, and limits the growth by assumption. A lack of deposition by the precursor alone, or a window's upper end, is therefore no sign that it's stable. In the other limit, if its carbon can also become graphite with no barrier, which may be too easy, the precursor alone still stops up to 650 °C in rev-vdW-DF2. Other residues, or fragments that don't reach bare C, can still shut the face, so that is no sign of stability either. Near or below the simulated amounts of O*, DFT's layers rebuild the face or react, so their saturation is unsure, and a real face may go on reacting.", "rev-vdW-DF2": 0.0, "r²SCAN+rVV10": 0.0, "optB88-vdW": 0.0, "RPBE": 0.0}, {"member": "NiAl(110)", "note": "The precursor's carbon has no sink in the model's main runs, so any that stays shuts the face, and limits the growth by assumption. A lack of deposition by the precursor alone, or a window's upper end, is therefore no sign that it's stable. In the other limit, if its carbon can also become graphite with no barrier, which may be too easy, the precursor alone still stops up to 650 °C in rev-vdW-DF2. Other residues, or fragments that don't reach bare C, can still shut the face, so that is no sign of stability either.", "rev-vdW-DF2": 0.0, "r²SCAN+rVV10": 0.0, "optB88-vdW": 0.0, "RPBE": 0.0}, {"member": "Ni₂Al₃(10-11)", "note": "Any metal from the precursor by itself grows at this compound face's rates, though it would soon cover the face, so such growth may be false. The precursor's carbon has no sink in the model's main runs, so any that stays shuts the face, and limits the growth by assumption. A lack of deposition by the precursor alone, or a window's upper end, is therefore no sign that it's stable. In the other limit, if its carbon can also become graphite with no barrier, which may be too easy, the precursor alone still stops up to 650 °C in rev-vdW-DF2. Other residues, or fragments that don't reach bare C, can still shut the face, so that is no sign of stability either.", "rev-vdW-DF2": 0.0, "r²SCAN+rVV10": 0.0, "optB88-vdW": 0.0, "RPBE": 0.0}], "agreement": {"margin": 25.0, "all methods but RPBE": {"on_each_member's_sign": {"agree": 0, "disagree": 0, "too_close_to_tell": 3}, "on_each_pair's_order": {"agree": 0, "disagree": 0, "too_close_to_tell": 3}}, "all methods": {"on_each_member's_sign": {"agree": 0, "disagree": 0, "too_close_to_tell": 3}, "on_each_pair's_order": {"agree": 0, "disagree": 0, "too_close_to_tell": 3}}, "r²SCAN+rVV10 against rev-vdW-DF2": {"on_each_member's_sign": {"agree": 0, "disagree": 0, "too_close_to_tell": 3}, "on_each_pair's_order": {"agree": 0, "disagree": 0, "too_close_to_tell": 3}, "mean_difference": 0.0, "mean_absolute_difference_as_percent_of_the_mean_size": null, "mean_absolute_difference_in_changes_between_members_as_percent_of_their_mean_size": null}, "optB88-vdW against rev-vdW-DF2": {"on_each_member's_sign": {"agree": 0, "disagree": 0, "too_close_to_tell": 3}, "on_each_pair's_order": {"agree": 0, "disagree": 0, "too_close_to_tell": 3}, "mean_difference": 0.0, "mean_absolute_difference_as_percent_of_the_mean_size": null, "mean_absolute_difference_in_changes_between_members_as_percent_of_their_mean_size": null}, "RPBE against rev-vdW-DF2": {"on_each_member's_sign": {"agree": 0, "disagree": 0, "too_close_to_tell": 3}, "on_each_pair's_order": {"agree": 0, "disagree": 0, "too_close_to_tell": 3}, "mean_difference": 0.0, "mean_absolute_difference_as_percent_of_the_mean_size": null, "mean_absolute_difference_in_changes_between_members_as_percent_of_their_mean_size": null}}}]}